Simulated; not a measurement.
{"formula": "Ba5Bi2O10", "space_group": "Cc", "property": "surface energy and band edges", "of": {"face": "(1 1 0)", "terminations": ["Ba (out of BaO), with O at 0.26 Å beneath it as cut", "O (out of BaO), with Ba3O3 at 0.19 Å beneath it as cut"]}, "method": {"name": "r²SCAN on a slab", "program": "dft"}, "notes": ["The cut shares one plane's atoms unevenly between the two sides, and a face that ends in a whole plane can have very different values.", "The slab's two sides differ, so its energy and stress are their means, and any pair of numbers is in the order of the terminations.", "The slab is bare and stoichiometric. A learned potential (PET-OMat) chose its cut.", "The values leave out spin–orbit coupling.", "The remaining notes are on the crystal's structure and ground state.", "The gap in r²SCAN is typically 20 to 30% too narrow, by our tests."], "caution": "Some of these results are doubtful; see the notes after them.", "values": {"mean_surface_energy_J_per_m2": null, "ionisation_energy_eV": null, "electron_affinity_eV": null}, "structure": {"cell": {"a": 6.254, "b": 10.869, "c": 18.474, "beta": 88.55}, "sites": [["Ba", "4a", 0, 0.0088, 0], ["Ba", "4a", 0.0223, 0.0145, 0.7442], ["Ba", "4a", 0.0226, 0.3175, 0.8951], ["Ba", "4a", 0.0475, 0.3409, 0.3507], ["Ba", "4a", 0.505, 0.1685, 0.6235], ["Bi", "4a", 0.0241, 0.3473, 0.7042], ["Bi", "4a", 0.4951, 0.1716, 0.0416], ["O", "4a", 0.0899, 0.4811, 0.2439], ["O", "4a", 0.182, 0.2136, 0.4779], ["O", "4a", 0.2532, 0.3829, 0.6112], ["O", "4a", 0.2119, 0.2353, 0.0032], ["O", "4a", 0.2562, 0.2541, 0.7586], ["O", "4a", 0.2699, 0.1843, 0.2745], ["O", "4a", 0.3157, 0.067, 0.1256], ["O", "4a", 0.4463, 0.4184, 0.3729], ["O", "4a", 0.5182, 0.0174, 0.9781], ["O", "4a", 0.4655, 0.3077, 0.132]], "relaxed_in": "r²SCAN", "starting_structure": "a guess, made by putting other elements into another crystal's structure, and relaxing or resizing it with learned potentials", "slab": {"atoms": 102, "thickness_A": 16.3, "surface_cell": {"a": 6.27, "b": 18.47, "gamma": 90.7}}}, "ground_state": {"method": "r²SCAN", "program": "dft", "energy_above_hull_meV_per_atom": 5, "magnetic_order": "none"}, "notes_on_the_results": {"notes": ["As cut, the slab has an electric field inside, from a polar cut or from charge that passes between its sides, and it wasn't relaxed. Another termination of this face needn't have one. Such a field tilts a slab's levels, and makes its energy depend on its thickness. So its figures are unreliable, and none is given as a value.", "The cut breaks 17.3 Ba–O (2.52 to 3.34 Å) and 0.9 Bi–O (2.05 Å) bonds per nm², besides 2.6 Ba–O (3.38 to 3.47 Å) contacts, for the two new faces together.", "The remaining notes are on the crystal's structure and ground state.", "The crystal's relaxation moved far from the starting structure."], "on_the_method": {"known_error": "None applies, since it gives no value."}}, "run_times": {"this_property": ["The learned potential PET-OMat, first guess at the structure, which DFT may not use (34 atoms): 15 s on 4 vCPUs (Intel Xeon).", "The learned potential PET-OMat, screening and relaxations of candidate slabs, 5 runs: from 1.9 min (at most 128 atoms, 1 face) to 11 min (at most 128 atoms, 12 faces) on 16 vCPUs, summing to 21 min.", "r²SCAN relaxation in a fixed cell, 6 runs (cell with vacuum): from 44 s (68 atoms, 3 k-points, 7 steps) to 4.1 min (136 atoms, 6 k-points, 9 steps) on 16 vCPUs, summing to 9.1 min.", "r²SCAN single point, 25 runs: from 16 s (34 atoms, 40 k-points) to 13 min (136 atoms, 45 k-points, cell with vacuum) on 16 vCPUs, summing to 75 min.", "r²SCAN single point with band energies, 3 runs (8 k-points, cell with vacuum): from 2.9 min (102 atoms, bands at 11 k-points) to 3.8 min (136 atoms, bands at 17 k-points) on 16 vCPUs (AMD EPYC), summing to 9.6 min.", "r²SCAN single point with band energies, 2 runs (34 atoms, bands at 1 k-point): 29 s (12 k-points) and 34 s (16 k-points) on 4 vCPUs (AMD EPYC).", "HSE06 single point with band energies (34 atoms, 16 k-points, bands at 1 k-point): 57 s on 32 vCPUs (AMD EPYC).", "HSE06 single point, 2 runs (68 atoms, cell with vacuum): 56 s (2 k-points) and 2.5 min (4 k-points) on 16 vCPUs (AMD EPYC).", "Together these used 32 vCPU-hours.", "These runs were for 7 cuts of its faces together."]}}